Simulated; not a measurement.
{"formula": "Fr2Ag2TiSe4", "space_group": "C222", "property": "orbital make-up of the electronic states", "method": {"name": "r²SCAN+rVV10, with Löwdin's projections of the states", "program": "our DFT code", "known_error": "In our tests on 61 crystals, our DFT code and VASP agreed within 0.05 eV on a centre and 1 point on a share nine times in ten, but another choice of orbitals often changes a share by 10 to 60% of itself, and typically moves a centre by 0.1 eV, or by 0.3 for an early metal's d and 0.7 for a metal's p."}, "notes": ["Our DFT code projects the states on free atoms' orbitals, made orthogonal by Löwdin's method, and our own script averages over energy, so counts and shares are approximate.", "A shell's centre is the mean energy of the middle 80% of its filled states, over all its element's atoms, and its marks are the means around their 10% and 90% points. Its count includes its share of the bonds, so a formally empty shell has one too.", "Energies are from the valence-band top, and states are counted down to −12 eV, or −17 for Ti 3d and Se 4p. A shell may have gaps between its marks, so its centre is a mean and needn't be a level. Weight in a distant band can pull a mark far out, and the centre too.", "The shares of the highest filled and the lowest empty state are means over any states that are degenerate with them. Those within 0.3 eV can differ, since a flatter band nearby can outweigh that state.", "The rest of the states lies in shells that aren't named, such as most elements' outer s, or in no orbital, as between the atoms. Most metals' empty p shells aren't projected on, so their neighbours' counts and shares take in part of that weight.", "These states are calculated without spin–orbit coupling, which would split Se 4p.", "The remaining notes are on the crystal's structure and ground state.", "Nearly all the compounds of Fr from which the hull is built are copies of like elements' compounds, so a missing competing phase is likelier than usual.", "r²SCAN+rVV10 puts Cu's and Ag's filled d levels too high, so such a compound's gap is typically 0.6 to 1.1 eV too narrow, and can close."], "structure": {"cell": {"a": 6.239, "b": 14.368, "c": 6.213}, "sites": [["Fr", "4k", 0.25, 0.25, 0.2725], ["Ag", "2a", 0, 0, 0], ["Ag", "2c", 0.5, 0, 0.5], ["Ti", "2b", 0, 0.5, 0], ["Se", "8l", 0.2219, 0.3993, 0.7801]], "relaxed_in": "r²SCAN+rVV10", "starting_structure": "a guess, made by putting other elements into another crystal's structure, with its cell estimated from like compounds, by learned potentials and a fit to DFT's volumes"}, "values": {"filled_shells": {"Ag 4d": {"electrons_per_atom": 9.8, "centre_eV": -3.63, "lower_mark_eV": -4.5, "upper_mark_eV": -1.6}, "Ti 3d": {"electrons_per_atom": 2.8, "centre_eV": -2.17, "lower_mark_eV": null, "upper_mark_eV": -1.2}, "Se 4p": {"electrons_per_atom": 4.9, "centre_eV": -2.28, "lower_mark_eV": -4.3, "upper_mark_eV": -0.6}}, "shares_within_0.3_eV_of_the_valence_band_top_percent": {"Se 4p": 75, "Ag 4d": 21, "Ti 3d": 1, "the rest": 3}, "shares_within_0.3_eV_of_the_conduction_band_bottom_percent": {"Ti 3d": 67, "Se 4p": 15, "Ag 4d": 1, "the rest": 16}, "shares_of_the_highest_filled_state_percent": {"Se 4p": 75, "Ag 4d": 23, "the rest": 2}, "shares_of_the_lowest_empty_state_percent": {"Ti 3d": 61, "Se 4p": 13, "the rest": 25}}, "ground_state": {"method": "r²SCAN+rVV10", "program": "our DFT code", "energy_above_hull_meV_per_atom": 0, "magnetic_order": "none"}, "notes_on_the_results": {"notes": ["Part of Ti 3d lies far down, among the s bands, which pull its lower mark down to −6.1 eV, so that isn't given as a value."]}, "run_times": {"this_property": ["Our DFT code, r²SCAN+rVV10 single point with density of states (9 atoms, 100 k-points, 900-point k-mesh for the density of states): 93 s on 16 vCPUs (Intel Xeon)."]}}